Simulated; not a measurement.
{"title": "Diffusion of Cl through ordered Ti₂CN, as an interstitial", "series": ["Cl in conducting nitrides, between the sites", "Light impurities in ordered Ti₂CN, between the sites"], "method": "Plane-wave PAW DFT in VASP 6.6.1, in a neutral periodic cell of the ideal crystal, of fixed size, with no spin–orbit coupling. The supercells have no spin, though PBEsol tested the guest's main structures for a moment. The learned potentials PET-OMat-S 1.0 and PET-MAD-S 1.6 proposed structures and shaped the optimiser's steps, and give none of the values. r²SCAN relaxed them with quicker settings: a coarse 2×2×2 k-mesh, a smearing of 0.2 eV, a cutoff of 400 eV, and softer PAW datasets, some with fewer semicore shells. Those also gave the guest's force constants, by central differences with the host held still. Its final energies are single points at 500 eV, with the recommended or harder datasets, on a 5×5×5 mesh in the coarse mesh's density (Harris's energy), extrapolated from a smearing of 0.1 eV to none. For those each structure was given any symmetry that it had within 0.1 Å, and stretched to those datasets' lattice, which was relaxed at 800 eV. r²SCAN+rVV10, PBEsol and RPBE gave single points at those structures on the coarse mesh, stretched to each one's own lattice (for r²SCAN+rVV10 only to first order, by the pressure), and take r²SCAN's correction for the mesh and its force constants. Each relaxed its own gases and elements.", "search": "Between them the potentials found 89 forms and tried 379 paths. r²SCAN's runs on those that could matter numbered 79 for single points, 4 for relaxations and 1 for searches for saddles. Each new saddle that converged was followed down to its ends. Twenty random cases were searched again, harder and from another seed but with the same potentials. They gave no path that was over 0.02 eV (1%) lower. The guest may push out a host atom that stays near, but the crystal has no other defect. In a real film, grain boundaries are often much faster than the lattice.", "definitions": "A migration barrier is the highest saddle of the lowest path found on which the guest can travel without end in those directions, over its lowest form. Directions are on the conventional cell's three axes. The diffusivity is a lone interstitial's, from harmonic transition-state theory for each hop found, summed over the crystal's network of them. It counts only the guest's own vibrations, and leaves out the host's, tunnelling, recrossing, expansion, melting and changes of phase. The theory fails where a barrier is under a few kT, and an error of 0.1 eV is 0.75 decades at 400 °C. The activation energy and D₀ are those of the tangent to ln D against 1/kT. The permeability is the interstitials' steady flux times a film's thickness, with 1 bar of each named gas on one side and no guest on the other. It assumes a dilute solution, surfaces in equilibrium with the gases, and that no compound of the guest forms, so under a reactive gas it's only a coefficient, to be scaled down to the guest's real activity. A relaxation volume is the defect's swelling of the crystal at a fixed shape: the rise in the cell's pressure times its volume, over the bulk modulus for an even scaling of the perfect crystal. A free crystal's can differ much where the crystal is anisotropic or its atoms shift under pressure, and a small one even in sign. The strain energy is roughly what the even swelling would release, and hasn't been taken off.", "known_errors": "We found no sound measurement for this sort of guest and host, so these values are unchecked. In tests, a still finer mesh moved barriers by up to 0.04 eV (3%) in eight cases, harder datasets at 600 eV by up to 0.01 eV (1%) in six, and a self-consistent density by as much in five. The fine mesh's own correction can be 0.2 eV (about 10%), so the path that the coarse one chose may not be quite the lowest. The cell's size wasn't tested. Relaxation volumes come from the coarse mesh, and were up to 12% off for five interstitials, and probably about 20% for copper's vacancy, though one doubtful test gave 50%. A hop that seemed to lie well under the highest had only one single point, which can miss its top.", "doubts": ["Some of these results are doubtful; see the notes after them."], "host": {"name": "ordered Ti₂CN", "structure": "rock salt with C and N in the γ-LiFeO₂ order, as a model of the random alloy", "space_group": "I4_1/amd (141)", "r²SCAN lattice constants, Å": [4.277, 4.277, 8.592], "r²SCAN bulk modulus, under a uniform stretch with no relaxation, GPa": 282, "supercell": "128 sites, about 12 Å or more from their images", "formation energy, eV per atom": {"r²SCAN": -1.53, "r²SCAN+rVV10": -1.58, "PBEsol": -1.46, "RPBE": -1.23}, "r²SCAN mean Bader charges, e": {"Ti": 1.8, "C": -1.86, "N": -1.74}}, "traps": "In r²SCAN, the C vacancy binds this guest by 6.12 eV. That vacancy isn't a plain one: when alone a host atom takes another element's site, and with the guest a host atom takes another element's site. In r²SCAN, the N vacancy binds this guest by 6.18 eV. In r²SCAN, the Ti vacancy binds this guest by 5.62 eV. That vacancy isn't a plain one: with the guest a host atom leaves its site. With vacancies in equilibrium, r²SCAN has at most about 10^-36 of the guests as interstitials at 400 °C. So a measured diffusivity would be that much lower, unless the guest moves faster with vacancies, which wasn't calculated. Such traps lower the effective diffusivity, but not the steady permeation by interstitials.", "values": {"migration barrier in all three dimensions, eV": {"static": {"r²SCAN": 4.28, "r²SCAN+rVV10": 4.31, "PBEsol": 4.63, "RPBE": 4.15}, "with zero-point energies": {"r²SCAN": 4.27, "r²SCAN+rVV10": 4.3, "PBEsol": 4.62, "RPBE": 4.15}}, "agreement": "r²SCAN, r²SCAN+rVV10, PBEsol and RPBE put the lowest static barrier from 4.15 to 4.63 eV, a spread of 11% of r²SCAN's value.", "diffusivity in the fastest direction": {"direction, in r²SCAN at 400 °C": "along [0 0 1]", "log₁₀ D, with D in m²/s": {"100 °C": {"r²SCAN": -65.0, "r²SCAN+rVV10": -65.5, "PBEsol": -69.7, "RPBE": -63.3}, "400 °C": {"r²SCAN": -39.3, "r²SCAN+rVV10": -39.5, "PBEsol": -41.9, "RPBE": -38.3}, "800 °C": {"r²SCAN": -27.4, "r²SCAN+rVV10": -27.6, "PBEsol": -29.0, "RPBE": -26.8}}, "activation energy at 400 °C, eV": {"r²SCAN": 4.26, "r²SCAN+rVV10": 4.3, "PBEsol": 4.63, "RPBE": 4.15}, "log₁₀ D₀ at 400 °C, with D₀ in m²/s": {"r²SCAN": -7.4, "r²SCAN+rVV10": -7.4, "PBEsol": -7.2, "RPBE": -7.3}}, "diffusivity in the slowest direction": {"direction, in r²SCAN at 400 °C": "within the (0 0 1) plane", "log₁₀ D, with D in m²/s": {"100 °C": {"r²SCAN": -65.3, "r²SCAN+rVV10": -65.8, "PBEsol": -70.1, "RPBE": -63.6}, "400 °C": {"r²SCAN": -39.6, "r²SCAN+rVV10": -39.8, "PBEsol": -42.2, "RPBE": -38.6}, "800 °C": {"r²SCAN": -27.7, "r²SCAN+rVV10": -27.9, "PBEsol": -29.3, "RPBE": -27.1}}, "activation energy at 400 °C, eV": {"r²SCAN": 4.26, "r²SCAN+rVV10": 4.3, "PBEsol": 4.63, "RPBE": 4.15}, "log₁₀ D₀ at 400 °C, with D₀ in m²/s": {"r²SCAN": -7.7, "r²SCAN+rVV10": -7.7, "PBEsol": -7.5, "RPBE": -7.6}}, "log₁₀ of the permeability in the fastest direction, in atoms m⁻¹ s⁻¹": {"under Cl₂": {"100 °C": {"r²SCAN": -130.8, "r²SCAN+rVV10": -129.8, "PBEsol": -126.8, "RPBE": -126.1}, "400 °C": {"r²SCAN": -64.8, "r²SCAN+rVV10": -64.3, "PBEsol": -62.6, "RPBE": -62.3}, "800 °C": {"r²SCAN": -34.2, "r²SCAN+rVV10": -33.9, "PBEsol": -32.8, "RPBE": -32.6}}, "under HCl and H₂": {"100 °C": {"r²SCAN": -144.1, "r²SCAN+rVV10": -143.0, "PBEsol": -139.6, "RPBE": -138.5}, "400 °C": {"r²SCAN": -72.4, "r²SCAN+rVV10": -71.8, "PBEsol": -69.9, "RPBE": -69.3}, "800 °C": {"r²SCAN": -39.1, "r²SCAN+rVV10": -38.7, "PBEsol": -37.5, "RPBE": -37.2}}}}, "the lowest form, in r²SCAN": {"form": "The guest is on a site of C, 0.05 Å from its centre. An atom of C (3.7 Å from the guest) lies off the sites, or shares one.", "guest's nearest atoms' distances, Å": {"Ti": [2.36, 2.36, 2.37, 2.37, 2.42, 2.42], "N": [2.97, 2.99, 2.99, 3.02, 3.03, 3.03, 3.04, 3.04], "C": [3.02]}, "guest's Bader charge, e": -0.86, "guest's Bader volume, Å³": 15.4, "quanta of the guest's vibrations, meV": [39, 44, 46], "relaxation volume, Å³": 19.3, "strain energy of the fixed cell, eV": 0.26, "atoms around the guest (x y z from it, Å)": "Ti -0.01 2.36 -0.04; Ti -0.01 -2.36 -0.01; Ti -2.36 -0.02 -0.08; Ti 2.37 -0.06 -0.11; Ti -0.01 -0.02 -2.42; Ti 0.04 -0.03 2.42; N 2.22 -0.11 1.97; N -2.11 -0.01 2.11; N -2.12 2.11 -0.02; C 0.00 -2.16 2.11; N 2.14 2.13 -0.13; N -2.14 -2.14 -0.04; N -0.01 2.11 -2.18; N 2.13 -2.16 -0.06; N -0.02 -2.13 -2.18; C 0.11 2.14 2.20; C 2.12 -0.02 -2.21; C -2.16 -0.01 -2.19"}, "the highest saddle for travel in all three dimensions, in r²SCAN": {"on a hop in which": "the guest moves 1.27 Å", "form": "The guest lies 1.24 Å from the nearest site, which is one of N. Site with no atom of its own within 0.7 Å: N (1.2 Å from the guest). An atom of N (2.0 Å from the guest) lies off the sites, or shares one.", "guest's nearest atoms' distances, Å": {"N": [1.95, 2.4], "Ti": [2.14, 2.15, 2.16, 2.42], "C": [2.28, 2.33]}, "guest's Bader charge, e": -0.53, "guest's Bader volume, Å³": 12.1, "quanta of the guest's vibrations across the path, meV": [57, 63], "relaxation volume, Å³": 24.7, "strain energy of the fixed cell, eV": 0.43, "atoms around the guest (x y z from it, Å)": "N -1.16 -1.19 1.02; Ti -0.85 1.79 0.81; Ti 1.78 -0.87 0.82; Ti -0.89 -0.87 -1.77; C 1.53 1.51 0.74; C -0.80 1.50 -1.60; N 1.56 -0.84 -1.63; Ti 1.40 1.37 -1.43; Ti -0.75 -0.80 2.89; Ti -2.98 -0.78 0.73; Ti -0.75 -3.01 0.66; N -0.74 1.39 2.82; C 1.43 -0.76 2.83; C -2.88 1.39 0.68; C 1.42 -2.90 0.67; N -2.89 -0.77 -1.50; C -0.74 -2.91 -1.50; Ti 1.43 1.40 2.79"}, "path": {"about": "These hops can be repeated without end, with any steps between forms that differ by under 0.35 Å, which are taken to have no barrier and aren't listed. Energies here are r²SCAN's with the quicker settings, which can be 0.1 eV or more off, over form A, which is the lowest. A form with no energy wasn't fully relaxed in DFT, and its shape may be a learned potential's. A is in none of these hops, so the barrier includes their forms' height over it, and reaching them from A may cost more.", "forms": {"A": {"energy, eV": 0.0, "form": "The guest is on a site of C, 0.05 Å from its centre. An atom of C (3.7 Å from the guest) lies off the sites, or shares one.", "guest's nearest atoms' distances, Å": {"Ti": [2.36, 2.36, 2.37, 2.37, 2.42, 2.42], "N": [2.97, 2.99, 2.99, 3.02, 3.03, 3.03, 3.04, 3.04], "C": [3.02]}}, "B": {"energy, eV": 0.12, "form": "The guest is on a site of N, 0.03 Å from its centre. Site with no atom of its own within 0.7 Å: C (3.0 Å from the guest). An atom of N (3.0 Å from the guest) stands on a site of C. An atom of C (2.6 Å from the guest) lies off the sites, or shares one. An atom of C (3.5 Å from the guest) lies off the sites, or shares one.", "guest's nearest atoms' distances, Å": {"Ti": [2.37, 2.38, 2.38, 2.38, 2.44, 2.47], "C": [2.61, 3.02, 3.04, 3.04, 3.04, 3.05, 3.05], "N": [3.01, 3.03, 3.03, 3.04]}}, "C": {"energy, eV": null, "form": "The guest is on a site of N, 0.07 Å from its centre. An atom of N (2.9 Å from the guest) stands on a site of C. An atom of C (2.9 Å from the guest) lies off the sites, or shares one.", "guest's nearest atoms' distances, Å": {"Ti": [2.38, 2.38, 2.39, 2.4, 2.4, 2.42], "C": [2.84, 2.92, 3.01, 3.06, 3.07, 3.08, 3.08], "N": [2.86, 3.02, 3.05, 3.06, 3.08]}}, "D": {"energy, eV": null, "form": "The guest is on a site of N, 0.05 Å from its centre. Site with no atom of its own within 0.7 Å: C (3.0 Å from the guest). An atom of C (3.0 Å from the guest) lies off the sites, or shares one. An atom of N (3.0 Å from the guest) lies off the sites, or shares one.", "guest's nearest atoms' distances, Å": {"Ti": [2.34, 2.34, 2.39, 2.39, 2.39, 2.39], "C": [3.02, 3.02, 3.03], "N": [3.03]}}, "E": {"energy, eV": null, "form": "The guest is on a site of N, 0.04 Å from its centre. Site with no atom of its own within 0.7 Å: C (3.0 Å from the guest). An atom of N (2.7 Å from the guest) lies off the sites, or shares one. An atom of C (3.4 Å from the guest) lies off the sites, or shares one.", "guest's nearest atoms' distances, Å": {"Ti": [2.37, 2.37, 2.38, 2.4, 2.42, 2.43], "N": [2.69, 3.0, 3.03, 3.05, 3.05], "C": [3.02, 3.03, 3.05, 3.05, 3.05, 3.06]}}, "F": {"energy, eV": null, "form": "The guest is on a site of N, 0.14 Å from its centre. Site with no atom of its own within 0.7 Å: C (3.2 Å from the guest). An atom of N (2.3 Å from the guest) lies off the sites, or shares one. An atom of C (3.5 Å from the guest) lies off the sites, or shares one.", "guest's nearest atoms' distances, Å": {"Ti": [2.3, 2.31, 2.37, 2.38, 2.5, 2.5], "N": [2.33, 2.97, 2.97], "C": [2.9, 2.97, 2.98]}}, "G": {"energy, eV": null, "form": "The guest is on a site of N, 0.56 Å from its centre. An atom of N (1.6 Å from the guest) lies off the sites, or shares one.", "guest's nearest atoms' distances, Å": {"N": [1.64]}}, "H": {"energy, eV": null, "form": "The guest lies 1.82 Å from the nearest site, which is one of N.", "guest's nearest atoms' distances, Å": {"C": [2.12, 2.12], "Ti": [2.16, 2.16, 2.16, 2.17], "N": [2.21, 2.21]}}}, "hops": [{"from": "B", "to": "C", "top, eV": null, "note": "No saddle was shown to join these forms. The path is a learned potential's or a straight one, which DFT checked only by single points."}, {"from": "C", "to": "D", "top, eV": null, "note": "No saddle was shown to join these forms. The path is a learned potential's or a straight one, which DFT checked only by single points."}, {"from": "D", "to": "E", "top, eV": null, "note": "No saddle was shown to join these forms. The path is a learned potential's or a straight one, which DFT checked only by single points."}, {"from": "E", "to": "F", "top, eV": null, "note": "No saddle was shown to join these forms. The path is a learned potential's or a straight one, which DFT checked only by single points."}, {"from": "F", "to": "G", "top, eV": null, "note": "No saddle was shown to join these forms. The path is a learned potential's or a straight one, which DFT checked only by single points."}, {"from": "G", "to": "H", "in which": "the guest moves 1.27 Å", "top, eV": 4.41}, {"from": "H", "to": "G", "in which": "the guest moves 1.27 Å", "top, eV": 4.41}, {"from": "G", "to": "F", "top, eV": null, "note": "No saddle was shown to join these forms. The path is a learned potential's or a straight one, which DFT checked only by single points."}, {"from": "F", "to": "E", "top, eV": null, "note": "No saddle was shown to join these forms. The path is a learned potential's or a straight one, which DFT checked only by single points."}, {"from": "E", "to": "D", "top, eV": null, "note": "No saddle was shown to join these forms. The path is a learned potential's or a straight one, which DFT checked only by single points."}, {"from": "D", "to": "C", "top, eV": null, "note": "No saddle was shown to join these forms. The path is a learned potential's or a straight one, which DFT checked only by single points."}, {"from": "C", "to": "B", "top, eV": null, "note": "No saddle was shown to join these forms. The path is a learned potential's or a straight one, which DFT checked only by single points."}]}, "notes_on_the_results": {"doubts": ["In the lowest interstitial at least one of the host's atoms has left its own site, which may take a high barrier. The values assume that such an atom stays near, though it may go off altogether and leave the guest with a vacancy. By the quicker settings, the guest in the undisturbed crystal lies about 4.2 eV higher, and would have a higher solution energy, a stronger binding to vacancies and perhaps a lower barrier, by up to that much.", "The fixed cell holds 0.26 eV of strain with the lowest interstitial, and in a larger one its energy would probably be lower by half of that or more.", "The fixed cell holds 0.43 eV of strain with the highest saddle, and in a larger one its energy would probably be lower by half of that or more.", "So high a barrier has many rival paths, and may be too high."]}, "run_times": ["a perfect crystal, relaxed in r²SCAN in VASP, 4 runs (2 to 8 atoms): 68 to 3,578 s each on 32 vCPUs (AMD EPYC, Intel Xeon).", "a perfect crystal, relaxed in PBEsol in VASP, 3 runs (2 to 8 atoms): 49 to 1,814 s each on 32 vCPUs (AMD EPYC, Intel Xeon).", "a perfect crystal, relaxed in RPBE in VASP, 3 runs (2 to 8 atoms): 35 to 1,243 s each on 32 vCPUs (AMD EPYC, Intel Xeon).", "a perfect crystal, relaxed in r²SCAN+rVV10 in VASP, 3 runs (2 to 8 atoms): 68 to 1,840 s each on 32 vCPUs (AMD EPYC).", "a reference gas, relaxed in r²SCAN in VASP, with its vibrations, 4 runs (2 atoms): 197 to 351 s each on 16 vCPUs (AMD EPYC).", "a reference gas, relaxed in PBEsol in VASP, with its vibrations, 4 runs (2 atoms): 118 to 195 s each on 16 vCPUs (AMD EPYC).", "a reference gas, relaxed in RPBE in VASP, with its vibrations, 4 runs (2 atoms): 90 to 185 s each on 16 vCPUs (AMD EPYC).", "a reference gas, relaxed in r²SCAN+rVV10 in VASP, with its vibrations, 4 runs (2 atoms): 550 to 1,448 s each on 16 vCPUs (AMD EPYC).", "single points in r²SCAN and r²SCAN+rVV10 in VASP, with Bader charges by critic2, and r²SCAN's levels on the fine mesh, 4 runs (128 to 129 atoms): 4,101 to 9,789 s each on 32 vCPUs (AMD EPYC, Intel Xeon).", "a PBEsol single point in VASP, on the coarse mesh, 4 runs (128 to 129 atoms): 821 to 1,014 s each on 16 vCPUs (AMD EPYC).", "a RPBE single point in VASP, on the coarse mesh, 4 runs (128 to 129 atoms): 1,062 to 1,516 s each on 16 vCPUs (AMD EPYC).", "a search for forms and paths with the learned potential PET-OMat-S 1.0, which only proposes structures (129 atoms): 3,281 s on 8 vCPUs (Intel Xeon).", "a search for forms and paths with the learned potential PET-MAD-S 1.6, which only proposes structures (129 atoms): 6,558 s on 8 vCPUs (Intel Xeon).", "the choice of the next runs, with any further paths from the learned potential PET-OMat-S 1.0, 10 runs: 3 to 7 s each on 4 vCPUs (AMD EPYC, Intel Xeon).", "a r²SCAN single point in VASP, to screen a proposed structure, 79 runs (129 atoms): 516 to 1,671 s each on 16 vCPUs (AMD EPYC, Intel Xeon).", "a r²SCAN relaxation in VASP, with the guest's force constants, 4 runs (129 atoms): 2,545 to 4,389 s each on 32 vCPUs (AMD EPYC, Intel Xeon).", "a r²SCAN search for a saddle in VASP, with the guest's force constants and a descent to its ends (129 atoms): 8,114 s on 32 vCPUs (Intel Xeon).", "PBEsol single points in VASP, with and without spin, 2 runs (129 atoms): 1,795 to 1,888 s each on 16 vCPUs (AMD EPYC, Intel Xeon)."]}